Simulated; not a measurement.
{"material": "amorphous Si₆₀Y₄₀ oxynitride with 14% N", "family": "silicate, aluminate and oxynitride glasses", "design": {"Al": 0, "Mg": 0, "Sr": 0, "La": 0, "Y": 40, "Sc": 0, "Ta": 0, "Ti": 0, "nitrogen": 14}, "nominal_atomic_percent": {"Si": 22.37, "Y": 14.91, "O": 53.94, "N": 8.78}, "method": "One small cell of this glass, which a learned potential quenched from the melt. r²SCAN in the DFT code relaxed the atoms without spin, in a cell whose volume the potential had set, and HSE06 was run on the result. A gap lies between a cell's highest filled and lowest empty levels at Γ, so tail and defect states count. The formation energy is from the elements' crystals and O₂ and N₂ molecules, with no correction. The quench is many orders of magnitude faster than any real melt's, and the glass has no hydrogen or pores, so a deposited film may be denser or lighter. This composition may crystallise, unmix or lose nitrogen when it is really melted.", "check_against_measurements": "None of these values has been checked against measurements.", "atoms_in_the_cell": {"N": 7, "O": 42, "Si": 18, "Y": 11}, "shows_crystalline_order": false, "formation_energy_ev_per_atom": -2.927, "r2scan_gap_ev": 3.921, "hse06_gap_ev": 4.875, "relaxation": {"converged": true, "steps": 8, "energy_change_ev": -0.11, "largest_force_left_ev_per_angstrom": 0.054}, "structure_from_the_learned_potential": {"cubic_cell_side_angstrom": 10.154, "positions_angstrom": {"N": [[0.344, 3.223, 3.731], [6.479, 7.806, 3.947], [2.624, 6.715, 7.571], [5.79, 8.926, 6.472], [4.57, 0.9, 0.148], [2.46, 4.459, 2.258], [0.636, 8.45, 8.497]], "O": [[7.272, 8.522, 1.451], [7.995, 10.031, 3.567], [5.754, 3.639, 9.829], [7.914, 6.001, 0.563], [6.821, 1.587, 1.41], [8.928, 6.83, 4.635], [8.464, 8.742, 6.953], [10.055, 5.433, 2.172], [1.334, 8.537, 5.784], [4.056, 7.176, 5.18], [6.785, 9.747, 8.874], [9.099, 4.394, 5.688], [0.48, 1.546, 1.653], [7.258, 5.122, 3.368], [2.608, 0.184, 2.202], [6.59, 2.49, 4.164], [9.324, 1.623, 5.406], [4.791, 5.795, 1.607], [0.387, 9.289, 0.785], [4.495, 0.836, 5.047], [5.402, 9.829, 2.652], [3.113, 3.566, 9.451], [8.384, 3.532, 1.306], [4.378, 3.568, 4.819], [0.592, 9.541, 3.446], [8.097, 3.139, 7.98], [4.587, 2.135, 2.568], [2.486, 6.45, 0.28], [3.876, 0.242, 7.647], [6.506, 6.173, 5.73], [2.138, 0.413, 9.492], [7.05, 7.252, 8.444], [3.95, 8.426, 9.454], [1.158, 5.585, 4.577], [0.09, 6.455, 6.875], [6.084, 1.549, 7.001], [9.797, 0.938, 9.0], [2.767, 7.174, 2.728], [4.592, 5.91, 9.144], [1.088, 3.254, 6.535], [4.781, 4.173, 7.348], [9.922, 4.892, 9.666]], "Si": [[0.986, 0.033, 2.013], [7.365, 6.4, 4.272], [3.706, 10.086, 9.248], [5.581, 7.601, 5.406], [3.128, 5.955, 1.749], [6.877, 9.071, 2.889], [1.32, 7.69, 7.177], [7.035, 8.718, 7.679], [0.622, 9.854, 9.396], [3.265, 6.909, 9.093], [9.097, 4.94, 0.948], [5.348, 0.922, 1.604], [5.086, 0.364, 6.557], [9.92, 5.806, 5.42], [4.979, 2.216, 4.223], [0.004, 3.02, 5.337], [4.509, 4.233, 8.955], [1.009, 4.612, 3.085]], "Y": [[9.172, 6.914, 8.884], [6.946, 1.71, 9.2], [9.442, 9.549, 5.225], [6.765, 3.588, 6.285], [2.656, 2.353, 1.131], [3.292, 5.144, 5.92], [2.758, 8.803, 3.955], [6.196, 4.026, 1.866], [8.721, 1.933, 2.886], [0.003, 3.025, 8.455], [6.085, 7.236, 0.283]]}}, "structure_relaxed_by_dft": {"cubic_cell_side_angstrom": 10.154, "positions_angstrom": {"N": [[0.376, 3.234, 3.691], [6.476, 7.797, 3.959], [2.609, 6.69, 7.556], [5.774, 8.893, 6.495], [4.604, 0.871, 0.15], [2.484, 4.495, 2.264], [0.659, 8.474, 8.472]], "O": [[7.274, 8.557, 1.462], [7.977, 10.045, 3.594], [5.756, 3.636, 9.827], [7.936, 6.019, 0.569], [6.81, 1.578, 1.438], [8.893, 6.819, 4.644], [8.46, 8.838, 6.93], [10.061, 5.446, 2.166], [1.353, 8.541, 5.759], [4.037, 7.164, 5.174], [6.747, 9.666, 8.912], [9.117, 4.384, 5.688], [0.473, 1.54, 1.604], [7.237, 5.081, 3.416], [2.597, 0.188, 2.166], [6.571, 2.456, 4.229], [9.365, 1.668, 5.4], [4.818, 5.827, 1.575], [0.375, 9.288, 0.755], [4.478, 0.795, 5.067], [5.397, 9.825, 2.691], [3.124, 3.59, 9.504], [8.364, 3.547, 1.343], [4.312, 3.512, 4.837], [0.588, 9.583, 3.42], [8.058, 3.127, 7.988], [4.571, 2.122, 2.589], [2.491, 6.437, 0.259], [3.88, 0.235, 7.664], [6.472, 6.155, 5.732], [2.147, 0.42, 9.505], [7.143, 7.221, 8.403], [3.941, 8.415, 9.451], [1.131, 5.6, 4.577], [0.082, 6.473, 6.875], [6.083, 1.52, 7.029], [9.816, 0.96, 8.976], [2.799, 7.215, 2.682], [4.61, 5.927, 9.123], [1.144, 3.306, 6.495], [4.75, 4.151, 7.357], [9.939, 4.837, 9.704]], "Si": [[0.987, 0.032, 1.974], [7.34, 6.383, 4.28], [3.7, 10.071, 9.262], [5.562, 7.581, 5.412], [3.158, 5.977, 1.718], [6.876, 9.07, 2.907], [1.332, 7.706, 7.154], [7.053, 8.701, 7.668], [0.635, 9.872, 9.38], [3.265, 6.897, 9.072], [9.092, 4.939, 0.965], [5.337, 0.903, 1.627], [5.08, 0.337, 6.575], [9.892, 5.814, 5.43], [4.966, 2.186, 4.248], [0.064, 3.046, 5.301], [4.507, 4.245, 8.973], [1.027, 4.651, 3.082]], "Y": [[9.238, 6.893, 8.93], [6.916, 1.658, 9.23], [9.463, 9.599, 5.226], [6.735, 3.576, 6.311], [2.638, 2.375, 1.156], [3.24, 5.095, 5.92], [2.762, 8.82, 3.924], [6.176, 4.039, 1.856], [8.742, 1.933, 2.884], [10.133, 3.028, 8.391], [6.104, 7.315, 0.224]]}}, "run_times": ["a learned potential's quench at 7 K/ps in LAMMPS, 4 melts to a run, 4 runs (397 to 402 atoms): 3,592 to 3,657 s each on 4 vCPUs (AMD EPYC).", "a learned potential's quench of 6 small cells in LAMMPS (78 atoms): 221 s on 4 vCPUs (AMD EPYC).", "r²SCAN relaxation, 6 runs (78 to 83 atoms): 23 to 76 s each on 16 vCPUs (Intel Xeon).", "r²SCAN single point, 6 runs (78 to 83 atoms): 7 to 12 s each on 16 vCPUs (Intel Xeon).", "HSE06 single point, 6 runs (78 to 83 atoms): 23 to 34 s each on 16 vCPUs (Intel Xeon)."]}